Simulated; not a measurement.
{"material": "P2₁/c As₂Se₃(010) on Pbam PbZrO₃(100)", "family": "junctions of semiconductors and insulators", "design": {"substrate": "PbZrO3", "film": "As2Se3", "fit": 1}, "method": "One abrupt interface between two stoichiometric slabs in vacuum, at 0 K, with the film strained to the substrate. Indices are on the axes of each space group's standard setting. Each crystal was relaxed beforehand in r²SCAN+rVV10 in VASP. The learned potential PET-MAD ranked its faces and endings, and with D3 chose the arrangement, and but for magnetic metals and some other magnets set the film's thinning and inner displacements and each slab's far face, which DFT holds as they are. r²SCAN+rVV10 in our DFT code (PAW, 480 eV, dipole correction) relaxed up to 6 Å on each side of the interface, and the same atoms of each slab alone, for up to three pairs of endings. The values are those of the pair with the highest work of separation less the cost of its two cuts, which is the potential's less what the bare slabs gain in DFT. Band edges are those of the unstrained bulk crystals in HSE06, plus any spin–orbit shift from r²SCAN in VASP, lined up by the atoms' potentials in each slab's middle, and followed to the interface along any field there.", "check_against_measurements": {"summary": "The valence offsets were compared with published measurements on 103 pairs, whatever face was measured, and the conduction offsets on 40, many of them derived from measured gaps. They were 0.91 and 0.93 eV off (root mean square). Half of the valence offsets were within 0.38 eV, but 19 missed by over 1 eV, and the worst by 3.9 eV. Sorted afterwards, those with a face that is said to be made neutral by a partly filled plane, or with a warning of a field, did no better than predicting no change, and those with a gap of over 6 eV were about 1.2 eV off. The work and the dipole are unchecked. About a fifth of the library was added after this comparison: most of its magnets, ordered alloys and semimetals, every crystal of over 24 atoms, and those with Pr, Nd or a noble gas.", "properties": {"valence offset": {"bar": "missed, with a mean error in a change of 0.92 eV, against a bar of 0.35 and 1.76 for predicting no change", "least_change_taken_as_resolved": "0.95 eV"}, "conduction offset": {"bar": "missed, with a mean error in a change of 0.70 eV, against a bar of 0.35 and 1.42 for predicting no change", "least_change_taken_as_resolved": "0.95 eV"}}}, "warnings": ["Only those faces of PbZrO₃ that have small cells were tried, so it may have one of lower energy.", "Nothing tests how far the two crystals would react in time, or whether this interface could be grown. Other faces, endings or oxygen contents can give very different values."], "caution": "Some of these results are doubtful; see the notes after them.", "substrate": {"formula": "PbZrO3", "space_group": "Pbam", "lattice_lengths_A": [5.88, 11.804, 8.193], "face": "(100)", "cells_in_the_ending": 1, "outer_planes_before_relaxing": "O₂, Pb₂Zr₂ at 0.4 Å, O₆ at 1.7 Å, O₂ at 1.9 Å (the cut goes through a plane of Pb₃Zr₄O₃, and leaves it partly filled, with Pb₂Zr₂O)", "on_the_relaxed_bare_face": "each element's outermost atom lies at a depth of 0.0 Å for O, 0.6 Å for Zr and 0.8 Å for Pb", "hse06_gap_eV": 3.53, "r2scan_rvv10_gap_without_spin_orbit_coupling_eV": 3.12, "spin_orbit_coupling_included": true, "bare_ionisation_energy_eV": 5.63, "bare_electron_affinity_eV": 2.1}, "film": {"formula": "As2Se3", "space_group": "P2_1/c", "lattice_lengths_A": [4.306, 9.982, 12.828], "face": "(010)", "cells_in_the_ending": 1, "outer_planes_before_relaxing": "Se₂, As₂Se at 1.0 Å, As₂Se at 2.2 Å, Se₂ at 3.0 Å", "on_the_relaxed_bare_face": "each element's outermost atom lies at a depth of 0.0 Å for Se and 0.9 Å for As", "note": "The lattice lengths are the unstrained crystal's, and the bare levels the strained film's.", "hse06_gap_eV": 1.96, "r2scan_rvv10_gap_without_spin_orbit_coupling_eV": 1.47, "spin_orbit_coupling_included": true, "bare_ionisation_energy_eV": 5.57, "bare_electron_affinity_eV": 3.6}, "fit": "2 cells of As₂Se₃(010) on 1 of PbZrO₃(100), with [100] along [001], in 96.7 Å² and 240 atoms; the film is strained by −2.5% and −5.0% in the plane and +2.1% along its normal", "values": {"valence_offset_eV": 0.74, "conduction_offset_eV": -0.83, "work_of_separation_J_per_m2": 0.51, "shortest_distance_across_A": 1.85, "interface_dipole_eV": 0.68, "alignment": "straddling (type I), with the lower conduction edge in As₂Se₃ and the higher valence edge in As₂Se₃"}, "standard_errors": {}, "definitions": {"valence_offset_eV": "The film's valence edge less the substrate's.", "conduction_offset_eV": "The film's conduction edge less the substrate's.", "work_of_separation_J_per_m2": "The energy to part the interface into two relaxed slabs, with the film still strained.", "shortest_distance_across_A": "The shortest distance between an atom of the substrate and one of the film.", "interface_dipole_eV": "How far joining raises the film's levels against the substrate's, from where a common vacuum level puts them."}, "search": ["the learned potential PET-MAD, with D3's dispersion, relaxed 32 placings of 2 pairs of endings, and has a work of separation of 0.52 J/m² for this one", "PbZrO₃ ends, before relaxing and in one cell of its face, in O₂, Pb₂Zr₂ at 0.4 Å, O₆ at 1.7 Å, O₂ at 1.9 Å (the cut goes through a plane of Pb₃Zr₄O₃, and leaves it partly filled, with Pb₂Zr₂O)", "As₂Se₃ ends, before relaxing and in one cell of its face, in Se₂, As₂Se at 1.0 Å, As₂Se at 2.2 Å, Se₂ at 3.0 Å"], "other_endings": ["in the same DFT with PbZrO₃ ending in PbO₂, PbZr₂ at 0.4 Å, O₆ at 1.7 Å, O₂ at 1.9 Å (the cut goes through a plane of Pb₂Zr₄O₂, and leaves it partly filled, with PbZr₂O₂), which ranks 0.11 J/m² behind: valence offset +0.27 eV, conduction offset −1.30 eV, dipole +0.34 eV and work of separation 0.39 J/m², with a bare ionisation energy of 5.50 eV for PbZrO₃ and As–O nearest across (its joined cell's furthest atom, of Pb, moved 0.59 Å)"], "bonding": "shortest distance across 1.85 Å (As–O, the film's atom first); contacts within 1.17 times their covalent radii and 0.7 Å of both atoms' shortest: As–O 1.0 per nm² at 1.85 Å, Se–Zr 4.1 per nm² at 2.97–3.16 Å", "structure": {"cell_A": [[8.193, 0.0, 0.0], [0.0, 11.804, 0.0], [0.0, 0.0, 60.48]], "symbols": "O O Zr Zr Pb Pb O O O O O O O O O Pb Pb O Zr Zr Zr Zr O Pb Pb O O O O O O O O O O Pb Pb O Zr Zr Zr Zr O Pb Pb O O O O O O O O O O Pb Pb O Zr Zr Zr Zr O Pb Pb O O O O O O O O O O Pb Pb O Zr Zr Zr Zr O Pb Pb O O O O O O O O O O Pb Pb O Zr Zr Zr Zr O Pb Pb O O O O O O O O O O Pb Pb O Zr Zr Zr Zr O Pb Pb O O O O O O O O O Pb Pb Zr Zr O O Se Se As As Se Se As As Se Se Se Se As As Se Se As As Se Se Se Se As As Se Se As As Se Se Se Se As As Se Se As As Se Se Se Se As As Se Se As As Se Se Se Se As As Se Se As As Se Se Se Se As As Se Se As As Se Se Se Se As As Se Se As As Se Se Se Se As As Se Se As As Se Se Se Se As As Se Se As As Se Se", "substrate_atoms": 140, "positions_from_the_learned_potential_A": [[0.01, 1.43, 7.0], [4.1, 1.38, 7.07], [2.07, 1.3, 7.62], [6.13, 1.26, 7.61], [8.16, 4.05, 7.76], [4.18, 4.57, 7.82], [1.9, 2.95, 8.63], [6.3, 2.93, 8.59], [5.84, 5.67, 8.78], [2.52, 5.72, 8.81], [6.1, 11.78, 8.98], [2.06, 11.71, 8.9], [6.6, 8.8, 9.09], [1.73, 8.58, 9.31], [0.02, 4.57, 9.98], [3.66, 7.38, 9.96], [8.13, 7.49, 8.47], [4.12, 3.99, 10.2], [6.16, 10.19, 10.37], [1.99, 10.26, 10.39], [6.13, 4.52, 10.46], [2.07, 4.44, 10.43], [4.07, 9.98, 10.54], [8.17, 1.46, 10.7], [4.15, 1.39, 10.74], [8.19, 10.74, 10.81], [6.38, 2.8, 11.65], [1.81, 2.85, 11.7], [2.43, 0.03, 11.86], [5.75, 0.02, 11.87], [2.3, 5.98, 11.74], [5.98, 5.85, 11.91], [1.86, 9.05, 12.15], [6.35, 9.03, 12.12], [0.0, 1.11, 13.04], [4.1, 10.35, 13.05], [0.0, 10.28, 13.1], [4.1, 1.86, 13.18], [2.05, 7.37, 13.29], [6.14, 7.37, 13.29], [2.05, 1.47, 13.39], [6.14, 1.47, 13.39], [4.1, 7.76, 13.49], [0.0, 4.38, 13.57], [4.1, 4.45, 13.62], [0.0, 7.01, 13.63], [1.79, 3.09, 14.62], [6.41, 3.09, 14.62], [5.75, 5.9, 14.81], [2.44, 5.9, 14.81], [5.96, 0.0, 14.81], [2.23, 0.0, 14.81], [6.41, 8.72, 14.99], [1.79, 8.72, 14.99], [0.0, 4.79, 15.98], [4.1, 7.35, 15.99], [0.0, 7.42, 16.04], [4.1, 4.04, 16.12], [6.14, 10.34, 16.23], [2.05, 10.34, 16.23], [6.14, 4.43, 16.33], [2.05, 4.43, 16.33], [4.1, 9.95, 16.43], [0.0, 1.52, 16.51], [4.1, 1.45, 16.56], [0.0, 10.69, 16.57], [6.41, 2.82, 17.56], [1.79, 2.82, 17.56], [2.44, 0.0, 17.75], [5.75, 0.0, 17.75], [2.23, 5.9, 17.75], [5.96, 5.9, 17.75], [1.79, 8.99, 17.93], [6.41, 8.99, 17.93], [0.0, 1.11, 18.92], [4.1, 10.35, 18.93], [0.0, 10.28, 18.98], [4.1, 1.86, 19.06], [2.05, 7.37, 19.17], [6.14, 7.37, 19.17], [2.05, 1.47, 19.27], [6.14, 1.47, 19.27], [4.1, 7.76, 19.37], [0.0, 4.38, 19.45], [4.1, 4.45, 19.5], [0.0, 7.01, 19.51], [1.79, 3.09, 20.5], [6.41, 3.09, 20.5], [5.75, 5.9, 20.69], [2.44, 5.9, 20.69], [5.96, 0.0, 20.69], [2.23, 0.0, 20.69], [6.41, 8.72, 20.87], [1.79, 8.72, 20.87], [0.0, 4.79, 21.86], [4.1, 7.35, 21.88], [0.0, 7.42, 21.92], [4.1, 4.04, 22.0], [6.14, 10.34, 22.11], [2.05, 10.34, 22.11], [6.14, 4.43, 22.21], [2.05, 4.43, 22.21], [4.1, 9.95, 22.31], [8.15, 1.52, 22.42], [4.02, 1.44, 22.47], [0.0, 10.63, 22.44], [6.48, 2.92, 23.56], [1.82, 2.76, 23.37], [2.42, 11.79, 23.61], [5.74, 0.02, 23.58], [2.31, 5.8, 23.76], [5.98, 5.97, 23.56], [1.89, 8.97, 23.8], [6.33, 9.05, 23.86], [8.17, 1.07, 24.71], [4.13, 10.36, 24.72], [8.18, 10.27, 24.82], [4.05, 1.77, 24.96], [2.07, 7.38, 25.08], [6.13, 7.33, 25.01], [1.97, 1.46, 25.16], [6.1, 1.52, 25.19], [4.14, 7.77, 25.34], [7.91, 4.25, 25.57], [3.56, 4.36, 25.57], [0.02, 7.23, 25.3], [1.75, 3.16, 26.19], [6.54, 2.87, 26.53], [6.07, 6.11, 26.7], [2.44, 6.06, 26.68], [6.11, 11.69, 26.48], [2.0, 0.01, 26.61], [6.48, 8.79, 26.88], [1.79, 8.81, 26.77], [4.18, 7.12, 27.71], [8.02, 7.15, 27.63], [6.06, 10.41, 27.88], [2.06, 10.37, 27.87], [4.07, 10.18, 28.13], [0.01, 10.33, 28.63], [0.36, 9.15, 53.48], [0.39, 2.61, 53.28], [1.88, 7.48, 52.58], [1.92, 4.28, 52.39], [6.6, 0.01, 52.43], [0.45, 5.91, 51.36], [8.07, 10.17, 51.37], [8.03, 1.56, 51.21], [6.54, 8.51, 50.51], [6.53, 3.25, 50.29], [2.06, 11.53, 48.42], [2.05, 6.26, 48.08], [0.56, 1.41, 47.51], [0.52, 4.61, 47.23], [8.12, 8.85, 47.3], [1.97, 2.94, 46.22], [6.66, 10.52, 46.29], [6.71, 7.33, 46.01], [0.01, 0.36, 45.43], [0.01, 5.63, 45.09], [0.21, 9.19, 43.32], [0.21, 2.66, 42.97], [1.7, 7.49, 42.4], [1.75, 4.3, 42.13], [6.43, 0.06, 42.2], [0.29, 5.97, 41.12], [7.9, 10.21, 41.18], [7.85, 1.59, 40.91], [6.36, 8.57, 40.34], [6.35, 3.28, 40.0], [2.06, 11.53, 38.23], [2.05, 6.26, 37.88], [0.56, 1.41, 37.31], [0.52, 4.61, 37.03], [8.12, 8.85, 37.1], [1.97, 2.94, 36.02], [6.66, 10.52, 36.09], [6.71, 7.33, 35.81], [0.01, 0.36, 35.23], [0.01, 5.63, 34.9], [0.02, 9.24, 33.31], [0.09, 2.34, 32.16], [1.5, 7.61, 32.59], [1.69, 4.19, 31.91], [6.25, 0.13, 30.42], [0.19, 5.99, 31.24], [8.06, 10.21, 30.49], [7.82, 2.0, 29.83], [6.45, 8.37, 30.24], [6.23, 3.82, 29.52], [4.46, 9.15, 53.48], [4.48, 2.61, 53.28], [5.98, 7.48, 52.58], [6.01, 4.28, 52.39], [2.5, 0.01, 52.43], [4.54, 5.91, 51.36], [3.98, 10.17, 51.37], [3.93, 1.56, 51.21], [2.44, 8.51, 50.51], [2.43, 3.25, 50.29], [6.16, 11.53, 48.42], [6.15, 6.26, 48.08], [4.66, 1.41, 47.51], [4.62, 4.61, 47.23], [4.02, 8.85, 47.3], [6.07, 2.94, 46.22], [2.57, 10.52, 46.29], [2.61, 7.33, 46.01], [4.1, 0.36, 45.43], [4.11, 5.63, 45.09], [4.3, 9.19, 43.32], [4.31, 2.66, 42.97], [5.79, 7.49, 42.4], [5.85, 4.3, 42.13], [2.34, 0.06, 42.2], [4.39, 5.97, 41.12], [3.81, 10.21, 41.18], [3.75, 1.59, 40.91], [2.27, 8.57, 40.34], [2.25, 3.28, 40.0], [6.16, 11.53, 38.23], [6.15, 6.26, 37.88], [4.66, 1.41, 37.31], [4.62, 4.61, 37.03], [4.02, 8.85, 37.1], [6.07, 2.94, 36.02], [2.57, 10.52, 36.09], [2.61, 7.33, 35.81], [4.1, 0.36, 35.23], [4.11, 5.63, 34.9], [4.24, 9.42, 33.17], [4.26, 2.42, 32.29], [5.77, 7.65, 32.48], [5.84, 4.26, 31.88], [2.28, 0.08, 30.64], [4.3, 6.03, 31.23], [3.91, 10.07, 30.83], [3.81, 1.99, 30.0], [2.25, 8.39, 30.29], [2.19, 3.77, 29.58]], "relaxed_positions_A": [[0.01, 1.43, 7.0], [4.1, 1.38, 7.07], [2.07, 1.3, 7.62], [6.13, 1.26, 7.61], [8.16, 4.05, 7.76], [4.18, 4.57, 7.82], [1.9, 2.95, 8.63], [6.3, 2.93, 8.59], [5.84, 5.67, 8.78], [2.52, 5.72, 8.81], [6.1, 11.78, 8.98], [2.06, 11.71, 8.9], [6.6, 8.8, 9.09], [1.73, 8.58, 9.31], [0.02, 4.57, 9.98], [3.66, 7.38, 9.96], [8.13, 7.49, 8.47], [4.12, 3.99, 10.2], [6.16, 10.19, 10.37], [1.99, 10.26, 10.39], [6.13, 4.52, 10.46], [2.07, 4.44, 10.43], [4.07, 9.98, 10.54], [8.17, 1.46, 10.7], [4.15, 1.39, 10.74], [8.19, 10.74, 10.81], [6.38, 2.8, 11.65], [1.81, 2.85, 11.7], [2.43, 0.03, 11.86], [5.75, 0.02, 11.87], [2.3, 5.98, 11.74], [5.98, 5.85, 11.91], [1.86, 9.05, 12.15], [6.35, 9.03, 12.12], [0.0, 1.11, 13.04], [4.1, 10.35, 13.05], [0.0, 10.28, 13.1], [4.1, 1.86, 13.18], [2.05, 7.37, 13.29], [6.14, 7.37, 13.29], [2.05, 1.47, 13.39], [6.14, 1.47, 13.39], [4.1, 7.76, 13.49], [0.0, 4.38, 13.57], [4.1, 4.45, 13.62], [0.0, 7.01, 13.63], [1.79, 3.09, 14.62], [6.41, 3.09, 14.62], [5.75, 5.9, 14.81], [2.44, 5.9, 14.81], [5.96, 0.0, 14.81], [2.23, 0.0, 14.81], [6.41, 8.72, 14.99], [1.79, 8.72, 14.99], [0.0, 4.79, 15.98], [4.1, 7.35, 15.99], [0.0, 7.42, 16.04], [4.1, 4.04, 16.12], [6.14, 10.34, 16.23], [2.05, 10.34, 16.23], [6.14, 4.43, 16.33], [2.05, 4.43, 16.33], [4.1, 9.95, 16.43], [0.0, 1.52, 16.51], [4.1, 1.45, 16.56], [0.0, 10.69, 16.57], [6.41, 2.82, 17.56], [1.79, 2.82, 17.56], [2.44, 0.0, 17.75], [5.75, 0.0, 17.75], [2.23, 5.9, 17.75], [5.96, 5.9, 17.75], [1.79, 8.99, 17.93], [6.41, 8.99, 17.93], [0.0, 1.11, 18.92], [4.1, 10.35, 18.93], [0.0, 10.28, 18.98], [4.1, 1.86, 19.06], [2.05, 7.37, 19.17], [6.14, 7.37, 19.17], [2.05, 1.47, 19.27], [6.14, 1.47, 19.27], [4.1, 7.76, 19.37], [0.0, 4.38, 19.45], [4.1, 4.45, 19.5], [0.0, 7.01, 19.51], [1.79, 3.09, 20.5], [6.41, 3.09, 20.5], [5.75, 5.9, 20.69], [2.44, 5.9, 20.69], [5.96, 0.0, 20.69], [2.23, 0.0, 20.69], [6.41, 8.72, 20.87], [1.79, 8.72, 20.87], [0.0, 4.79, 21.86], [4.1, 7.35, 21.88], [0.0, 7.42, 21.92], [4.1, 4.04, 22.0], [6.14, 10.34, 22.11], [2.05, 10.34, 22.11], [6.14, 4.43, 22.21], [2.05, 4.43, 22.21], [4.1, 9.95, 22.31], [8.16, 1.51, 22.43], [4.03, 1.43, 22.47], [0.0, 10.62, 22.46], [6.5, 2.93, 23.58], [1.8, 2.77, 23.38], [2.42, 11.8, 23.61], [5.75, 0.03, 23.57], [2.32, 5.8, 23.76], [5.98, 5.98, 23.55], [1.9, 8.98, 23.81], [6.32, 9.07, 23.88], [8.17, 1.06, 24.72], [4.13, 10.34, 24.72], [8.18, 10.27, 24.84], [4.06, 1.8, 24.95], [2.07, 7.37, 25.07], [6.12, 7.33, 25.0], [1.98, 1.46, 25.16], [6.1, 1.52, 25.2], [4.14, 7.78, 25.35], [7.92, 4.22, 25.53], [3.55, 4.37, 25.55], [0.02, 7.25, 25.3], [1.75, 3.16, 26.18], [6.59, 2.85, 26.54], [6.07, 6.12, 26.7], [2.44, 6.06, 26.67], [6.09, 11.68, 26.47], [2.04, 0.01, 26.62], [6.48, 8.79, 26.89], [1.82, 8.81, 26.79], [4.17, 7.12, 27.7], [8.02, 7.12, 27.63], [6.07, 10.41, 27.88], [2.08, 10.37, 27.87], [4.09, 10.17, 28.21], [0.02, 10.33, 28.64], [0.44, 9.13, 53.43], [0.47, 2.59, 53.24], [1.96, 7.46, 52.53], [1.99, 4.26, 52.35], [6.68, -0.01, 52.38], [0.53, 5.89, 51.31], [8.15, 10.15, 51.33], [8.1, 1.53, 51.17], [6.62, 8.49, 50.46], [6.61, 3.23, 50.25], [2.14, 11.51, 48.38], [2.13, 6.24, 48.04], [0.64, 1.39, 47.46], [0.6, 4.59, 47.18], [8.2, 8.83, 47.25], [2.05, 2.92, 46.18], [6.74, 10.5, 46.24], [6.78, 7.3, 45.97], [0.08, 0.34, 45.39], [0.09, 5.61, 45.05], [0.28, 9.16, 43.28], [0.29, 2.64, 42.93], [1.77, 7.47, 42.36], [1.83, 4.28, 42.08], [6.51, 0.04, 42.15], [0.37, 5.95, 41.07], [7.98, 10.19, 41.14], [7.92, 1.56, 40.87], [6.44, 8.55, 40.3], [6.43, 3.25, 39.95], [2.14, 11.51, 38.18], [2.13, 6.24, 37.84], [0.64, 1.39, 37.27], [0.6, 4.59, 36.99], [8.2, 8.83, 37.06], [2.05, 2.92, 35.98], [6.74, 10.5, 36.05], [6.78, 7.3, 35.77], [0.08, 0.34, 35.19], [0.09, 5.61, 34.85], [-0.01, 9.23, 33.3], [0.06, 2.33, 32.13], [1.48, 7.61, 32.59], [1.65, 4.17, 31.93], [6.25, 0.16, 30.4], [0.17, 6.0, 31.23], [8.04, 10.2, 30.48], [7.8, 2.03, 29.78], [6.41, 8.36, 30.22], [6.21, 3.85, 29.53], [4.54, 9.13, 53.43], [4.56, 2.59, 53.24], [6.06, 7.46, 52.53], [6.09, 4.26, 52.35], [2.58, -0.01, 52.38], [4.62, 5.89, 51.31], [4.05, 10.15, 51.33], [4.01, 1.53, 51.17], [2.52, 8.49, 50.46], [2.51, 3.23, 50.25], [6.23, 11.51, 48.38], [6.23, 6.24, 48.04], [4.73, 1.39, 47.46], [4.69, 4.59, 47.18], [4.1, 8.83, 47.25], [6.15, 2.92, 46.18], [2.64, 10.5, 46.24], [2.69, 7.3, 45.97], [4.18, 0.34, 45.39], [4.19, 5.61, 45.05], [4.38, 9.16, 43.28], [4.38, 2.64, 42.93], [5.87, 7.47, 42.36], [5.93, 4.28, 42.08], [2.42, 0.04, 42.15], [4.46, 5.95, 41.07], [3.88, 10.19, 41.14], [3.83, 1.56, 40.87], [2.34, 8.55, 40.3], [2.33, 3.25, 39.95], [6.23, 11.51, 38.18], [6.23, 6.24, 37.84], [4.73, 1.39, 37.27], [4.69, 4.59, 36.99], [4.1, 8.83, 37.06], [6.15, 2.92, 35.98], [2.64, 10.5, 36.05], [2.69, 7.3, 35.77], [4.18, 0.34, 35.19], [4.19, 5.61, 34.85], [4.23, 9.42, 33.17], [4.22, 2.4, 32.24], [5.77, 7.67, 32.48], [5.8, 4.25, 31.9], [2.28, 0.09, 30.64], [4.29, 6.05, 31.23], [3.92, 10.07, 30.81], [3.77, 2.0, 29.94], [2.22, 8.39, 30.28], [2.15, 3.81, 29.59]], "largest_force_eV_per_A": 0.07}, "notes_on_the_results": {"warnings": ["PbZrO₃'s bare levels, and so the dipole, are those of its partly filled plane, and may be far from a real surface's. So may the line-up, where the crystals hardly bond.", "The joined cell has rearranged, moving an atom of Se in As₂Se₃ by 1.6 Å, and another search could end elsewhere."]}, "run_times": ["structure search with the learned potential PET-MAD and D3 (240 atoms): 750 s on 16 vCPUs (AMD EPYC).", "r²SCAN+rVV10 potentials and edges of a bulk crystal in our DFT code, 2 runs (20 to 40 atoms): 7 to 16 s each on 16 vCPUs (AMD EPYC, Intel Xeon).", "HSE06 band edges of a bulk crystal in our DFT code (40 atoms): 50 s on 60 vCPUs (AMD EPYC).", "HSE06 band edges of a bulk crystal in our DFT code (20 atoms): 35 s on 16 vCPUs (AMD EPYC).", "r²SCAN+rVV10 relaxation of a slab in our DFT code, 5 runs (100 to 240 atoms): 144 to 1,730 s each on 16 vCPUs (AMD EPYC).", "r²SCAN+rVV10 single point of a slab in our DFT code, 5 runs (100 to 240 atoms): 119 to 854 s each on 16 vCPUs (AMD EPYC, Intel Xeon)."]}